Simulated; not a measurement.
{"formula": "La4Pt3Ga16", "space_group": "P4/mmm", "property": "plasma frequency and Fermi velocity", "method": {"name": "r²SCAN", "program": "The DFT code and BoltzTraP2 26.3.1", "known_error": "In our tests on 28 metals, its plasma frequencies missed the measured ones by 13% in the median and were mostly too high, most of all in the magnets Fe and FeSn, at 1.7 and 2.6 times the measured."}, "notes": ["BoltzTraP2 interpolated the bands from 2156 irreducible k-points. The sums over the Fermi surface are at 300 K, without spin–orbit coupling. The plasma frequency is Drude's, unscreened. All electrons are taken to have one mean free path λ, which isn't calculated. Correlations that make electrons heavier are left out."], "values": {"plasma_frequency_eV": 3.1, "rms_fermi_velocity_1e5_m_per_s": 4.95, "resistivity_times_mean_free_path_1e-16_ohm_m2": 28.0, "lowest_plasma_frequency_eV": 1.94, "highest_plasma_frequency_eV": 3.54, "resistivity_times_mean_free_path_along_best_axis_1e-16_ohm_m2": 22.3, "resistivity_times_mean_free_path_along_worst_axis_1e-16_ohm_m2": 57.7}, "structure": {"cell": {"a": 6.313, "c": 11.357}, "sites": [["La", "4i", 0, 0.5, 0.1935], ["Pt", "1a", 0, 0, 0], ["Pt", "2e", 0, 0.5, 0.5], ["Ga", "2g", 0, 0, 0.2339], ["Ga", "2h", 0.5, 0.5, 0.1999], ["Ga", "4j", 0.2927, 0.2927, 0], ["Ga", "8r", 0.2517, 0.2517, 0.3817]], "relaxed_in": "r²SCAN", "starting_structure": "a guess, made by putting other elements into a known structure and scaling its cell"}, "ground_state": {"method": "r²SCAN", "program": "dft", "energy_above_hull_meV_per_atom": 67, "magnetic_order": "none"}, "notes_on_the_results": {"notes": ["The plasma frequency is 3.54 eV in the ab plane and 1.94 along c, with a root mean square of 3.10. On their own k-mesh, these sums have 0.30 states per eV and atom at the Fermi level.", "The resistivity times λ is 22.3 × 10⁻¹⁶ Ω m² in the ab plane and 57.7 along c, with a harmonic mean of 28.0."]}, "run_times": {"this_property": ["r²SCAN single point with band energies, 12 runs (23 atoms, 100 k-points): from 27 s (bands at 30 k-points) to 3.5 min (bands at 1,078 k-points) on 16 vCPUs, summing to 17 min.", "BoltzTraP2, band interpolation and Boltzmann transport, 6 runs (23 atoms, 9 bands): from 3 s (30 irreducible k-points) to 38 s (2,156 irreducible k-points) on 4 vCPUs (AMD EPYC), summing to 61 s.", "Together these used 4.7 vCPU-hours."]}}